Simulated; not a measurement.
{"material": "P-6m2 MoC(10-10) on Pnma LaScO₃(001)", "family": "metals on semiconductors and insulators", "design": {"substrate": "LaScO3", "film": "MoC", "fit": 1}, "method": "One abrupt interface between two stoichiometric slabs in vacuum, at 0 K, with the film strained to the substrate. Indices are on the axes of each space group's standard setting. Each crystal was relaxed beforehand in r²SCAN+rVV10 in VASP. The learned potential PET-MAD ranked its faces and endings, and with D3 chose the arrangement, and but for magnetic metals and some other magnets set the film's thinning and inner displacements and each slab's far face, which DFT holds as they are. r²SCAN+rVV10 in our DFT code (PAW, 480 eV, dipole correction) relaxed up to 6 Å on each side of the interface, and the same atoms of each slab alone, for up to three pairs of endings. The values are those of the pair with the highest work of separation less the cost of its two cuts, which is the potential's less what the bare slabs gain in DFT. Band edges are those of the unstrained bulk crystals in HSE06, plus any spin–orbit shift from r²SCAN in VASP, lined up by the atoms' potentials in each slab's middle, and followed to the interface along any field there.", "check_against_measurements": {"summary": "The barriers were compared with published measurements on 249 pairs, whatever face was measured and with a pair's two barriers related by its measured gap, and were 0.45 eV off for electrons and 0.53 for holes (root mean square), with the largest misses on wide gaps. Their differences between two substrates under one metal beat predicting none, though for electrons only narrowly without the gaps of over 5 eV, but those between two metals on one substrate didn't: they were 0.44 eV off against 0.38, though 70% of those measured at 0.2 eV or more had the right sign. The works were compared with those of 62 pairs, mostly from liquid drops on ceramics or glass and then raised by 28% (the median by which the solid metals' calculated surface energies exceed their liquids' measured surface tensions), and were 0.76 J/m² too high on average, most of all on nitrides, SiC and diamond, and their differences were worse than predicting none (1.04 against 0.54 J/m²). The dipole is unchecked. Where two metals' barriers were calculated to differ by 0.65 eV or more, the measured difference was typically a third of that, so a ranking of metals is the calculation's, and may not hold in real contacts. The 25 electron barriers that were calculated at 0.6 eV or less, with 1.5 eV or more for holes, were 0.5 eV too low on average. About a fifth of the library was added after this comparison: most of its magnets, ordered alloys and semimetals, every crystal of over 24 atoms, and those with Pr, Nd or a noble gas. Eleven electron barriers with those metals, seven of them Cr's, were then 0.77 eV off, or 0.43 without Cr on BN, which was 2.2 eV too low. Three more were stopped unfinished.", "properties": {"electron barrier": {"bar": "missed, with an error in a change of substrate of 0.63 eV, against a bar of 0.40 and 1.31 for predicting no change", "least_change_taken_as_resolved": "0.65 eV"}, "hole barrier": {"bar": "missed, with an error in a change of substrate of 0.80 eV, against a bar of 0.40 and 1.71 for predicting no change", "least_change_taken_as_resolved": "0.8 eV"}}, "failed": {"a barrier's change between two metals on one substrate": "an error of 0.44 eV, against a bar of 0.40 and 0.38 for predicting no change", "work of separation": "an error in a change of 1.04 J/m², against a bar of 0.45 and 0.54 for predicting no change"}}, "known_limit": "Against measurements of liquid metals on crystals with a gap, this method's works of separation did worse than predicting no change. They are those of ideal, clean faces, and can be many times the measured ones, above all on diamond, SiC and nitrides.", "warnings": ["Nothing tests how far the two crystals would react in time, or whether this interface could be grown. Other faces, endings or oxygen contents can give very different values."], "substrate": {"formula": "LaScO3", "space_group": "Pnma", "lattice_lengths_A": [5.786, 8.083, 5.672], "face": "(001)", "cells_in_the_ending": 1, "outer_planes_before_relaxing": "O₂, O at 0.6 Å, La₂Sc₂ at 1.2 Å, O at 1.7 Å", "on_the_relaxed_bare_face": "each element's outermost atom lies at a depth of 0.0 Å for O, 0.6 Å for La and 0.9 Å for Sc", "hse06_gap_eV": 5.84, "r2scan_rvv10_gap_without_spin_orbit_coupling_eV": 4.51, "spin_orbit_coupling_included": true, "bare_ionisation_energy_eV": 6.61, "bare_electron_affinity_eV": 0.77}, "film": {"formula": "MoC", "space_group": "P-6m2", "lattice_lengths_A": [2.909, 2.909, 2.82], "face": "(10-10)", "cells_in_the_ending": 1, "outer_planes_before_relaxing": "C, Mo at 0.8 Å, C at 2.5 Å", "on_the_relaxed_bare_face": "each element's outermost atom lies at a depth of 0.0 Å for C and 0.6 Å for Mo", "note": "The lattice lengths are the unstrained crystal's, and the bare levels the strained film's.", "bare_work_function_eV": 5.59}, "fit": "6 cells of MoC(10-10) on 1 of LaScO₃(001), with [1-210] along [100], in 46.8 Å² and 130 atoms; the film is strained by −0.5% and −4.5% in the plane and +1.3% along its normal", "values": {"electron_barrier_eV": 2.46, "hole_barrier_eV": 3.38, "work_of_separation_J_per_m2": 1.73, "shortest_distance_across_A": 1.4, "interface_dipole_eV": 2.35}, "standard_errors": {}, "definitions": {"electron_barrier_eV": "The substrate's conduction edge less the Fermi level.", "hole_barrier_eV": "The Fermi level less the substrate's valence edge.", "work_of_separation_J_per_m2": "The energy to part the interface into two relaxed slabs, with the film still strained.", "shortest_distance_across_A": "The shortest distance between an atom of the substrate and one of the film.", "interface_dipole_eV": "How far joining raises the film's levels against the substrate's, from where a common vacuum level puts them."}, "search": ["the learned potential PET-MAD, with D3's dispersion, relaxed 32 placings of 2 pairs of endings, and has a work of separation of 2.06 J/m² for this one", "LaScO₃ ends, before relaxing and in one cell of its face, in O₂, O at 0.6 Å, La₂Sc₂ at 1.2 Å, O at 1.7 Å", "MoC ends, before relaxing and in one cell of its face, in C, Mo at 0.8 Å, C at 2.5 Å"], "other_endings": ["in the same DFT with LaScO₃ ending in O, O at 0.5 Å, O at 1.1 Å, La₂Sc₂ at 1.7 Å (the cut goes through a plane of O₂, and leaves it partly filled, with O), which ranks 0.20 J/m² behind: electron barrier 2.21 eV, hole barrier 3.63 eV, dipole +2.20 eV and work of separation 1.62 J/m², with a bare ionisation energy of 7.02 eV for LaScO₃ and C–O nearest across (its joined cell's furthest atom, of O, moved 0.87 Å; less sure, for a rearranged bare slab)"], "bonding": "shortest distance across 1.40 Å (C–O, the film's atom first); contacts within 1.17 times their covalent radii and 0.7 Å of both atoms' shortest: C–O 4.3 per nm² at 1.40 Å, C–La 8.6 per nm² at 2.68–3.24 Å, C–Sc 4.3 per nm² at 2.70 Å, Mo–La 2.1 per nm² at 3.33 Å, Mo–Sc 4.3 per nm² at 3.37 Å", "structure": {"cell_A": [[5.786, 0.0, 0.0], [0.0, 8.083, 0.0], [0.0, 0.0, 44.8]], "symbols": "O O O La Sc Sc La O O O O O O La Sc Sc La O O O O O O La Sc Sc La O O O O O O La Sc Sc La O O O O O O La Sc Sc La O O O O O O La Sc Sc La O O O O O O La Sc Sc La O O O Mo C Mo C Mo C Mo C Mo C Mo C Mo C Mo C Mo C Mo C Mo C Mo C Mo C Mo C Mo C Mo C Mo C Mo C Mo C Mo C Mo C Mo C Mo C Mo C Mo C Mo C Mo C Mo C Mo C Mo C", "substrate_atoms": 70, "positions_from_the_learned_potential_A": [[2.02, 3.92, 6.82], [2.03, 0.13, 6.82], [0.11, 6.06, 7.26], [3.05, 2.03, 7.64], [0.2, 8.04, 7.72], [0.2, 4.09, 7.72], [2.76, 6.07, 7.56], [5.53, 2.02, 7.86], [4.12, 4.44, 8.83], [4.12, 7.68, 8.83], [1.12, 4.36, 9.45], [1.13, 7.76, 9.45], [2.67, 2.02, 9.93], [5.51, 6.06, 10.41], [2.92, 8.08, 10.49], [2.92, 4.04, 10.49], [0.25, 2.02, 10.55], [3.1, 6.06, 11.05], [4.59, 3.58, 11.66], [4.59, 0.46, 11.66], [1.71, 3.61, 12.17], [1.71, 0.43, 12.17], [0.19, 6.06, 12.76], [3.15, 2.02, 13.26], [0.0, 0.0, 13.32], [0.0, 4.04, 13.32], [2.64, 6.06, 13.38], [5.6, 2.02, 13.89], [4.07, 4.47, 14.48], [4.07, 7.66, 14.48], [1.18, 4.47, 15.0], [1.18, 7.66, 15.0], [2.71, 2.02, 15.59], [5.53, 6.06, 16.1], [2.89, 0.0, 16.16], [2.89, 4.04, 16.16], [0.25, 2.02, 16.22], [3.08, 6.06, 16.72], [4.61, 3.61, 17.31], [4.61, 0.43, 17.31], [1.71, 3.61, 17.84], [1.71, 0.43, 17.84], [0.19, 6.06, 18.43], [3.15, 2.02, 18.93], [0.0, 0.0, 18.99], [0.0, 4.04, 18.99], [2.64, 6.06, 19.06], [5.6, 2.02, 19.56], [4.07, 4.47, 20.15], [4.07, 7.66, 20.15], [1.2, 4.43, 20.66], [1.2, 7.69, 20.66], [2.73, 2.02, 21.35], [5.53, 6.06, 21.76], [2.91, 8.08, 21.8], [2.91, 4.04, 21.81], [0.22, 2.02, 21.93], [3.03, 6.06, 22.27], [4.73, 3.86, 22.86], [4.73, 0.18, 22.86], [1.86, 3.73, 23.63], [1.86, 0.3, 23.63], [0.28, 6.06, 24.09], [3.16, 2.02, 24.71], [0.06, 0.01, 24.61], [0.06, 4.03, 24.61], [2.62, 6.06, 24.55], [5.55, 2.02, 24.54], [4.04, 4.42, 25.61], [4.04, 7.7, 25.61], [2.59, 0.67, 37.98], [1.14, 2.02, 37.22], [1.14, 0.68, 35.51], [5.48, 2.02, 34.65], [2.59, 0.68, 32.96], [1.15, 2.02, 32.1], [1.14, 0.67, 30.43], [5.49, 2.02, 29.59], [5.5, 0.69, 27.87], [1.17, 2.02, 27.16], [5.48, 0.67, 37.98], [4.03, 2.02, 37.22], [4.04, 0.68, 35.51], [2.59, 2.02, 34.65], [5.49, 0.68, 32.96], [4.04, 2.02, 32.1], [4.04, 0.67, 30.42], [2.59, 2.02, 29.6], [2.57, 0.69, 27.89], [4.03, 2.02, 27.18], [2.59, 3.37, 37.98], [1.14, 4.71, 37.22], [1.14, 3.37, 35.51], [5.48, 4.71, 34.65], [2.59, 3.37, 32.96], [1.15, 4.71, 32.1], [1.14, 3.38, 30.43], [5.48, 4.72, 29.53], [5.51, 3.35, 27.87], [1.14, 4.69, 26.99], [5.48, 3.37, 37.98], [4.03, 4.71, 37.22], [4.04, 3.37, 35.51], [2.59, 4.71, 34.65], [5.49, 3.37, 32.96], [4.04, 4.71, 32.1], [4.04, 3.38, 30.42], [2.59, 4.72, 29.56], [2.57, 3.35, 27.89], [4.02, 4.69, 26.98], [2.59, 6.06, 37.98], [1.14, 7.41, 37.22], [1.14, 6.06, 35.51], [5.48, 7.41, 34.65], [2.59, 6.06, 32.96], [1.15, 7.41, 32.1], [1.14, 6.06, 30.41], [5.48, 7.4, 29.53], [5.51, 6.06, 27.8], [1.14, 7.42, 26.99], [5.48, 6.06, 37.98], [4.03, 7.41, 37.22], [4.04, 6.06, 35.51], [2.59, 7.41, 34.65], [5.49, 6.06, 32.96], [4.04, 7.41, 32.1], [4.04, 6.06, 30.39], [2.59, 7.4, 29.56], [2.54, 6.06, 27.85], [4.02, 7.43, 26.98]], "relaxed_positions_A": [[2.02, 3.92, 6.82], [2.03, 0.13, 6.82], [0.11, 6.06, 7.26], [3.05, 2.03, 7.64], [0.2, 8.04, 7.72], [0.2, 4.09, 7.72], [2.76, 6.07, 7.56], [5.53, 2.02, 7.86], [4.12, 4.44, 8.83], [4.12, 7.68, 8.83], [1.12, 4.36, 9.45], [1.13, 7.76, 9.45], [2.67, 2.02, 9.93], [5.51, 6.06, 10.41], [2.92, 8.08, 10.49], [2.92, 4.04, 10.49], [0.25, 2.02, 10.55], [3.1, 6.06, 11.05], [4.59, 3.58, 11.66], [4.59, 0.46, 11.66], [1.71, 3.61, 12.17], [1.71, 0.43, 12.17], [0.19, 6.06, 12.76], [3.15, 2.02, 13.26], [0.0, 0.0, 13.32], [0.0, 4.04, 13.32], [2.64, 6.06, 13.38], [5.6, 2.02, 13.89], [4.07, 4.47, 14.48], [4.07, 7.66, 14.48], [1.18, 4.47, 15.0], [1.18, 7.66, 15.0], [2.71, 2.02, 15.59], [5.53, 6.06, 16.1], [2.89, 0.0, 16.16], [2.89, 4.04, 16.16], [0.25, 2.02, 16.22], [3.08, 6.06, 16.72], [4.61, 3.61, 17.31], [4.61, 0.43, 17.31], [1.71, 3.61, 17.84], [1.71, 0.43, 17.84], [0.19, 6.06, 18.43], [3.15, 2.02, 18.93], [0.0, 0.0, 18.99], [0.0, 4.04, 18.99], [2.64, 6.06, 19.06], [5.6, 2.02, 19.56], [4.07, 4.47, 20.15], [4.07, 7.66, 20.15], [1.19, 4.41, 20.66], [1.19, 7.71, 20.66], [2.76, 2.02, 21.37], [5.53, 6.06, 21.77], [2.92, 8.08, 21.81], [2.92, 4.05, 21.81], [0.23, 2.02, 21.95], [3.0, 6.06, 22.26], [4.72, 3.88, 22.89], [4.72, 0.16, 22.89], [1.86, 3.74, 23.63], [1.86, 0.3, 23.63], [0.29, 6.06, 24.14], [3.2, 2.02, 24.67], [0.08, 0.01, 24.63], [0.08, 4.03, 24.63], [2.66, 6.06, 24.54], [5.58, 2.02, 24.53], [4.04, 4.39, 25.64], [4.04, 7.73, 25.64], [2.56, 0.68, 38.0], [1.11, 2.02, 37.24], [1.12, 0.68, 35.53], [5.45, 2.02, 34.67], [2.56, 0.68, 32.98], [1.12, 2.02, 32.12], [1.11, 0.67, 30.44], [5.46, 2.02, 29.6], [5.47, 0.69, 27.91], [1.15, 2.02, 27.18], [5.45, 0.68, 38.0], [4.01, 2.02, 37.24], [4.01, 0.68, 35.53], [2.56, 2.02, 34.67], [5.46, 0.68, 32.98], [4.01, 2.02, 32.12], [4.01, 0.67, 30.44], [2.56, 2.02, 29.61], [2.55, 0.68, 27.93], [4.0, 2.02, 27.24], [2.56, 3.37, 38.0], [1.11, 4.71, 37.24], [1.12, 3.37, 35.53], [5.45, 4.71, 34.67], [2.56, 3.37, 32.98], [1.12, 4.71, 32.12], [1.11, 3.37, 30.44], [5.45, 4.72, 29.56], [5.47, 3.36, 27.91], [1.11, 4.7, 27.04], [5.45, 3.37, 38.0], [4.01, 4.71, 37.24], [4.01, 3.37, 35.53], [2.56, 4.71, 34.67], [5.46, 3.37, 32.98], [4.01, 4.71, 32.12], [4.01, 3.37, 30.44], [2.57, 4.72, 29.57], [2.55, 3.36, 27.93], [4.0, 4.69, 27.01], [2.56, 6.06, 38.0], [1.11, 7.41, 37.24], [1.12, 6.07, 35.53], [5.45, 7.41, 34.67], [2.56, 6.06, 32.98], [1.12, 7.41, 32.12], [1.11, 6.06, 30.43], [5.45, 7.4, 29.56], [5.48, 6.06, 27.84], [1.11, 7.42, 27.04], [5.45, 6.06, 38.0], [4.01, 7.41, 37.24], [4.01, 6.07, 35.53], [2.56, 7.41, 34.67], [5.46, 6.06, 32.98], [4.01, 7.41, 32.12], [4.01, 6.06, 30.43], [2.57, 7.4, 29.57], [2.53, 6.06, 27.87], [4.0, 7.44, 27.01]], "largest_force_eV_per_A": 0.026}, "run_times": ["structure search with the learned potential PET-MAD and D3 (130 atoms): 304 s on 16 vCPUs (AMD EPYC).", "r²SCAN+rVV10 potentials and edges of a bulk crystal in our DFT code (20 atoms): 11 s on 16 vCPUs (AMD EPYC).", "HSE06 band edges of a bulk crystal in our DFT code (20 atoms): 10 s on 60 vCPUs (AMD EPYC).", "r²SCAN+rVV10 relaxation of a slab in our DFT code, 5 runs (60 to 130 atoms): 93 to 1,019 s each on 16 vCPUs (Intel Xeon).", "r²SCAN+rVV10 single point of a slab in our DFT code, 5 runs (60 to 130 atoms): 49 to 332 s each on 16 vCPUs (AMD EPYC, Intel Xeon)."]}